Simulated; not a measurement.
{"property": "wetting of a surface by a metal: the energies of its first pseudomorphic layers", "metal": "Pt", "substrate": "W(110)", "series": ["Whole layers on W(110), by the metal", "Whole layers of Pt, by the substrate"], "slab": "The slab was cut from the bulk crystal, and its lowest 2 atoms are held. Its cell has 8 atoms.", "method": "Plane-wave PAW DFT, with a dipole correction, a 17×15 k-mesh and 0.15 eV of Gaussian smearing, from which the energies are extrapolated to none. r²SCAN+rVV10 (cutoff 570 eV) chose the structures. PBEsol (420 eV), rev-vdW-DF2 (420 eV) and RPBE (420 eV) relaxed those again wherever they give a value, with no wider search. Each of these has its own lattice constant. In the DFT code each final energy had a search for lower electronic states with collinear spins, which doesn't try every magnetic order. There is no spin–orbit, zero-point or thermal term, and no vibrations were calculated. The free atom is in each method's lowest state, which needn't be the real atom's.", "search": "Each layer has one atom in the face's smallest cell. It was relaxed from each deep hollow of the best stack so far. Each method then relaxed the best again from a shifted start with no symmetry, while the other places may be saddles. The buried layer began as the first, with its atom and the substrate's top one swapped. The face's smallest cell allows nothing with a longer period, such as a slightly denser or looser layer, a dislocation, a ripple, or an alloy or antiferromagnetic order within a layer, any of which could lie lower. The clean face is unreconstructed too, which favours wetting where the real one reconstructs.", "definitions": "A layer's energy is the best stack's with it less the best without it, for each atom, over the unstrained bulk metal. If the first is negative, a whole layer is lower than large islands on this bare surface, so the metal wets it in equilibrium. If it's positive, this pseudomorphic layer alone doesn't wet.", "known_errors": "This method missed our own mark against measurements. In r²SCAN+rVV10 the first layer's sign gave the observed growth in 29 of 35 pairs, and wrongly said 'wets' in 1 and 'does not wet' in 5, while guessing that metals alone are wetted gets 29. Most of the latter misses are cobalt's. Real growth needn't be in equilibrium, and no nitride or carbide was among those pairs. On twelve of their own faces, metals' layers, which should be zero, were within 0.04 eV of it (about 1% of their cohesive energies). The smallest cell can hold a layer that isn't stable. Growing a stack layer by layer can miss a lower one. ", "doubts": ["Some of these results are doubtful; see the notes after them."], "layers'_energies_over_the_bulk_metal_eV": {"layer 1": {"r²SCAN+rVV10": -1.05, "PBEsol": -1.03, "rev-vdW-DF2": -1.03, "RPBE": -1.07}, "layer 2": {"r²SCAN+rVV10": 0.02, "PBEsol": 0.05, "rev-vdW-DF2": 0.03, "RPBE": 0.01}, "layer 3": {"r²SCAN+rVV10": 0.21, "PBEsol": 0.2, "rev-vdW-DF2": 0.19, "RPBE": 0.19}}, "agreement_on_the_sign": {"layer 1": "all 4 methods agree", "layer 2": "too close to tell, as a value is within 0.04 eV of zero", "layer 3": "all 4 methods agree"}, "first_layer's_change_of_the_surface_energy_J_per_m2": {"r²SCAN+rVV10": -2.39, "PBEsol": -2.34, "rev-vdW-DF2": -2.31, "RPBE": -2.38}, "first_layer's_binding_against_free_atoms_eV": {"r²SCAN+rVV10": 7.16, "PBEsol": 7.44, "rev-vdW-DF2": 6.93, "RPBE": 5.9}, "first_layer_buried_under_the_substrate's_top_layer_over_lying_on_it_eV": {"r²SCAN+rVV10": 1.03, "PBEsol": 0.95, "rev-vdW-DF2": 0.96, "RPBE": 1.04}, "free_atom's_unpaired_electrons": {"r²SCAN+rVV10": 2.0, "PBEsol": 2.0, "rev-vdW-DF2": 2.0, "RPBE": 2.0}, "bulk_metal_cohesive_energy_eV": {"r²SCAN+rVV10": 6.11, "PBEsol": 6.41, "rev-vdW-DF2": 5.9, "RPBE": 4.83}, "in_r²SCAN+rVV10": {"surface_cell_ang": [[2.738, 0.0], [1.825, 2.581]], "bulk_metal": "fcc, with a = 3.926 Å", "principal_strains_of_the_layers_percent": {"against its own fcc (111)": [13.9, -7.0], "against bcc (110) at the same volume per atom": [1.5, 1.5]}, "clean_slab": {"work_function_eV": 4.96}, "with 1 layer": {"neighbours_beneath_from_the_first_layer_up": ["3 W at 2.68 Å"], "bader_charges_from_the_first_layer_up_e": [-0.48], "Hirshfeld_moments_from_the_first_layer_up_muB": [0.0], "top_layer's_d_band_centre_within_-10_to_8_eV_of_the_Fermi_level_eV": -2.98, "work_function_eV": 4.83, "atoms_ang": ["W 0.000 0.000 2.000", "W 0.913 1.291 4.236", "W -0.001 -0.001 6.476", "W 0.911 1.289 8.710", "W -0.003 0.000 10.953", "W 0.906 1.293 13.185", "W -0.017 0.008 15.416", "W 0.870 1.315 17.636", "Pt 2.234 2.286 19.727"]}, "with 2 layers": {"neighbours_beneath_from_the_first_layer_up": ["3 W at 2.68 Å", "1 Pt at 2.78 Å, 1 Pt at 2.79 Å and 1 Pt at 2.87 Å"], "bader_charges_from_the_first_layer_up_e": [-0.35, -0.12], "Hirshfeld_moments_from_the_first_layer_up_muB": [0.0, 0.0], "top_layer's_d_band_centre_within_-10_to_8_eV_of_the_Fermi_level_eV": -2.02, "work_function_eV": 5.75, "atoms_ang": ["W 0.000 0.000 2.000", "W 0.913 1.291 4.236", "W -0.002 0.001 6.476", "W 0.909 1.292 8.710", "W -0.006 0.003 10.952", "W 0.904 1.296 13.185", "W -0.022 0.013 15.423", "W 0.864 1.321 17.659", "Pt 2.226 2.294 19.747", "Pt 3.496 3.324 21.992"]}, "with 3 layers": {"neighbours_beneath_from_the_first_layer_up": ["1 W at 2.69 Å and 2 W at 2.70 Å", "3 Pt at 2.80 Å", "1 Pt at 2.73 Å, 1 Pt at 2.74 Å and 1 Pt at 2.75 Å"], "top_layer's_other_places_over_this_one_eV": {"1 Pt at 2.72 Å, 1 Pt at 2.73 Å and 1 Pt at 2.85 Å, and straight above Pt at a depth of 4.43 Å": 0.06}, "bader_charges_from_the_first_layer_up_e": [-0.39, -0.01, -0.05], "Hirshfeld_moments_from_the_first_layer_up_muB": [0.0, 0.0, 0.0], "top_layer's_d_band_centre_within_-10_to_8_eV_of_the_Fermi_level_eV": -2.16, "work_function_eV": 5.81, "atoms_ang": ["W 0.000 0.000 2.000", "W 0.913 1.291 4.236", "W 0.000 0.000 6.475", "W 0.912 1.290 8.708", "W -0.002 0.000 10.948", "W 0.909 1.292 13.180", "W -0.014 0.007 15.416", "W 0.879 1.312 17.644", "Pt 2.243 2.282 19.756", "Pt 3.616 3.248 22.001", "Pt 4.974 4.232 24.166"]}, "with the buried layer": {"top_atoms_ang": ["W 0.924 1.284 13.183", "W 0.016 -0.011 15.398", "Pt 0.491 1.592 17.602", "W 1.912 2.522 19.761"]}}, "notes_on_the_results": {"doubts": ["The program questioned the state or energy of the free atom in PBEsol (fractionally_occupied_shell) and the free atom in rev-vdW-DF2 (fractionally_occupied_shell)."]}, "run_times": ["r²SCAN+rVV10 relaxation of a bulk metal in the DFT code, 2 runs (1 atoms): 9 to 10 s each on 8 vCPUs (AMD EPYC).", "r²SCAN+rVV10 relaxation of a clean slab (8 atoms): 81 s on 16 vCPUs (AMD EPYC).", "r²SCAN+rVV10 relaxation of whole layers, with the search for lower states, in the DFT code, 10 runs (9 to 11 atoms): 231 to 472 s each on 8 vCPUs (AMD EPYC).", "r²SCAN+rVV10 relaxation of whole layers from a shifted start, with no symmetry, in the DFT code, 4 runs (9 to 11 atoms): 59 to 128 s each on 8 vCPUs (AMD EPYC).", "PBEsol relaxation of a bulk metal in the DFT code, 2 runs (1 atoms): 7 to 8 s each on 8 vCPUs (AMD EPYC).", "PBEsol relaxation of a clean slab (8 atoms): 12 s on 16 vCPUs (AMD EPYC).", "PBEsol relaxation of whole layers, with the search for lower states, in the DFT code, 4 runs (9 to 11 atoms): 68 to 115 s each on 8 vCPUs (AMD EPYC).", "PBEsol relaxation of whole layers from a shifted start, with no symmetry, in the DFT code, 4 runs (9 to 11 atoms): 33 to 69 s each on 8 vCPUs (AMD EPYC).", "rev-vdW-DF2 relaxation of a bulk metal in the DFT code, 2 runs (1 atoms): 9 to 12 s each on 8 vCPUs (AMD EPYC).", "rev-vdW-DF2 relaxation of a clean slab (8 atoms): 13 s on 16 vCPUs (AMD EPYC).", "rev-vdW-DF2 relaxation of whole layers, with the search for lower states, in the DFT code, 4 runs (9 to 11 atoms): 80 to 107 s each on 8 vCPUs (AMD EPYC).", "rev-vdW-DF2 relaxation of whole layers from a shifted start, with no symmetry, in the DFT code, 4 runs (9 to 11 atoms): 33 to 90 s each on 8 vCPUs (AMD EPYC, Intel Xeon).", "RPBE relaxation of a bulk metal in the DFT code, 2 runs (1 atoms): 7 to 8 s each on 8 vCPUs (AMD EPYC).", "RPBE relaxation of a clean slab (8 atoms): 15 s on 16 vCPUs (AMD EPYC).", "RPBE relaxation of whole layers, with the search for lower states, in the DFT code, 4 runs (9 to 11 atoms): 79 to 114 s each on 8 vCPUs (AMD EPYC).", "RPBE relaxation of whole layers from a shifted start, with no symmetry, in the DFT code, 4 runs (9 to 11 atoms): 33 to 108 s each on 8 vCPUs (AMD EPYC, Intel Xeon).", "r²SCAN+rVV10 single point of a clean slab, with the search for lower states, in the DFT code (8 atoms): 94 s on 16 vCPUs (AMD EPYC).", "r²SCAN+rVV10 states of a free atom in the DFT code (1 atoms): 323 s on 8 vCPUs (AMD EPYC).", "PBEsol single point of a clean slab, with the search for lower states, in the DFT code (8 atoms): 36 s on 16 vCPUs (AMD EPYC).", "PBEsol states of a free atom in the DFT code (1 atoms): 16 s on 8 vCPUs (AMD EPYC).", "rev-vdW-DF2 single point of a clean slab, with the search for lower states, in the DFT code (8 atoms): 37 s on 16 vCPUs (AMD EPYC).", "rev-vdW-DF2 states of a free atom in the DFT code (1 atoms): 41 s on 8 vCPUs (AMD EPYC).", "RPBE single point of a clean slab, with the search for lower states, in the DFT code (8 atoms): 39 s on 16 vCPUs (AMD EPYC).", "RPBE states of a free atom in the DFT code (1 atoms): 24 s on 8 vCPUs (AMD EPYC)."]}